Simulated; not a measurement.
{"formula": "Ag5Ge2O6", "space_group": "P-31m", "property": "orbital make-up of the electronic states", "method": {"name": "r²SCAN, with Löwdin's projections of the states", "program": "our DFT code", "known_error": "In our tests on 61 crystals, our DFT code and VASP agreed within 0.05 eV on a centre and 1 point on a share nine times in ten, but another choice of orbitals often changes a share by 10 to 60% of itself, and typically moves a centre by 0.1 eV, or by 0.3 for an early metal's d and 0.7 for a metal's p."}, "notes": ["Our DFT code projects the states on free atoms' orbitals, made orthogonal by Löwdin's method, and our own script averages over energy, so counts and shares are approximate.", "A shell's centre is the mean energy of the middle 80% of its filled states, over all its element's atoms, and its marks are the means around their 10% and 90% points. Its count includes its share of the bonds, so a formally empty shell has one too.", "What a shell has below the lowest energy that is counted, as in the 2s bands of N, O and F, is left out, so its count can be short.", "Energies are from the Fermi level, and states are counted down to −12 eV, or −17 for Ge 4s. A shell may have gaps between its marks, so its centre is a mean and needn't be a level. Weight in a distant band can pull a mark far out, and the centre too.", "Densities of states are of both spins, and are converged to about 5%, except beside narrow peaks and in dips. Those at the Fermi level are averaged over about 0.1 eV, so beside a steep edge they take in its tail."], "caution": "Some of these results are doubtful; see the notes after them.", "values": {"filled_shells": {"Ag 4d": {"electrons_per_atom": 9.8, "centre_eV": -4.2, "lower_mark_eV": -6.1, "upper_mark_eV": -2.3}, "Ge 4s": {"electrons_per_atom": 0.7, "centre_eV": -9.26, "lower_mark_eV": -10.4, "upper_mark_eV": -6.4}, "Ge 4p": {"electrons_per_atom": 1.0, "centre_eV": -6.17, "lower_mark_eV": -7.4, "upper_mark_eV": -3.7}, "O 2p": {"electrons_per_atom": 5.0, "centre_eV": -4.53, "lower_mark_eV": -7.7, "upper_mark_eV": -1.9}}, "states_at_the_fermi_level_per_eV_per_atom": 0.13, "mean_states_per_eV_per_atom_in_ranges_from_the_fermi_level": {"−1.5 to 0 eV": 0.14, "−0.3 to 0 eV": 0.16, "0 to 0.3 eV": 0.15, "0 to 1.5 eV": 0.11}, "shares_at_the_fermi_level_percent": {"O 2p": 37, "Ag 4d": 17, "Ge 4s": 1, "the rest": 45}, "states_at_the_fermi_level_per_eV_per_atom_of_its_element": {"Ag 4d": 0.06, "Ge 4s": 0.007, "Ge 4p": 0.001, "O 2p": 0.11}}, "structure": {"cell": {"a": 5.332, "c": 6.577}, "sites": [["Ag", "2e", 0, 0, 0.2078], ["Ag", "3f", 0.5, 0, 0], ["Ge", "2d", "1/3", "2/3", 0.5], ["O", "6k", 0.403, 0, 0.3387]], "relaxed_in": "r²SCAN", "starting_structure": "a guess, made by putting other elements into another crystal's structure, and relaxing or resizing it with learned potentials"}, "ground_state": {"method": "r²SCAN", "program": "our DFT code", "energy_above_hull_meV_per_atom": 72, "magnetic_order": "none"}, "notes_on_the_results": {"notes": ["Within 1.5 eV of the Fermi level the density of states, per eV and atom and averaged over about 0.1 eV, is highest (0.50) at the lower end of that range. Within 1.5 eV of the Fermi level it is lowest (0.020) at −0.90 eV.", "The rest of the states lies in shells that aren't named, such as most elements' outer s, or in no orbital, as between the atoms. At the Fermi level it is so large that the named shells are a poor description. Most metals' empty p shells aren't projected on, so their neighbours' counts and shares take in part of that weight."]}, "run_times": {"this_property": ["Our DFT code, r²SCAN single point with density of states (13 atoms, 384 k-points, 1,960-point k-mesh for the density of states): 18 s on 16 vCPUs (AMD EPYC)."]}}